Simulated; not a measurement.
{"property": "how strain changes a point defect's energies", "host": "monoclinic ZrO2", "formula": "ZrO2", "defect": "Be on a site of Zr", "symbol": "Be_Zr", "method": "Plane-wave PAW DFT, in a supercell of 144 sites with one k-point away from Γ, Gaussian smearing of 0.01 eV and no symmetry, at 0 K and without vibrations, dispersion or spin–orbit coupling. Each charge starts from its own lowest site, structure and spin, which a search of many sites, rebonded shapes and random moves had found in r²SCAN and HSE06, without strain. HSE06 relaxed the atoms to 0.005 eV/Å without strain, and to 0.01 at each strain of the series. DD-r²SCAN and r²SCAN each moved the atoms again, without strain. Each method has its own lattice and elastic constants, and its cutoff's middle is 510 eV in HSE06, 570 eV in DD-r²SCAN and 570 eV in r²SCAN. DD-r²SCAN is a dielectric-dependent global hybrid on r²SCAN, whose 20.6% of exact exchange is the inverse of r²SCAN's optical permittivity. Each relaxed cell was searched for lower electronic states. A strained one starts from the unstrained structure and magnetic order, so another form may come lower under strain. Dipoles come from the stress less the perfect supercell's, averaged over the defect's own symmetry. Charged formation energies have Kumagai and Oba's correction, with r²SCAN's static permittivity and its slope in the strain. Their dipoles take the band edge's own slope, in place of the program's estimated offset.", "known_error": "Against measurements, and as a share of their mean size, HSE06 missed the volumes of 12 dopants in Si, Ge, GaAs and diamond by 20% on average, the pressure shifts of 16 levels in Si, Ge, GaAs and InP by 19%, and the traceless dipoles of 6 defects in Si and diamond by 26%, with every clear sign right. Most of those levels' shifts are largely the band's own. No other host was checked, and so no oxide or nitride.", "definitions": "Strain and stress are positive in tension. The conventional cell's a lies along x and its b in the plane of x and y, and tensors are listed as xx, yy, zz, yz, xz and xy. The elastic dipole is minus the formation energy's slope in the strain, with the atoms' chemical potentials fixed. The relaxation volume is that energy's slope in the pressure, where 1 Å³ is 6.24 meV/GPa. It's the crystal's change of volume at a fixed number of sites. An atom's listed neighbours are only its nearest, and may leave out bonds that are over about a tenth longer. A charged defect's values depend on where its electrons go, and have the Fermi level tied to the valence band's top unless they name the conduction band. Where a strain splits either edge, dipoles and slopes take its mean, while the series takes the highest valence state and the lowest conduction one. Under biaxial strain the crystal is a film on the named plane with a free face, and under uniaxial stress a bar along the named direction with free sides, both by linear elasticity. The values hold only for the printed form and its copies under the host's symmetry. Any form on an unlike site or along an unlike bond wasn't strained, though it can lie close in energy and have slopes of the other sign.", "notes": ["By the search it can also take the charge 0, at which it wasn't strained."], "host_crystal": {"space_group": "P2_1/c", "a_b_c_Å": {"HSE06": [5.15, 5.197, 5.323], "DD-r²SCAN": [5.135, 5.199, 5.305], "r²SCAN": [5.153, 5.225, 5.33]}, "β_in_HSE06_degrees": 99.6, "volume_per_atom_Å3": {"HSE06": 11.71, "DD-r²SCAN": 11.65, "r²SCAN": 11.8}, "bulk_modulus_GPa": {"HSE06": 203, "DD-r²SCAN": 185, "r²SCAN": 176}, "elastic_constants_in_HSE06_GPa": {"C11": 344, "C12": 177, "C13": 107, "C15": 45, "C22": 393, "C23": 170, "C25": -6, "C33": 293, "C35": 1, "C44": 87, "C46": -10, "C55": 92, "C66": 130}, "band_gap_eV": {"HSE06": 5.3, "DD-r²SCAN": 6.02, "r²SCAN": 4.15}, "gap_under_pressure_meV_per_GPa": {"HSE06": -3.6, "DD-r²SCAN": 1.9, "r²SCAN": 0.8}, "dipole_to_add_per_unit_charge_for_the_conduction_band_in_HSE06_eV": [0.1, 3.7, -3.5, 0.0, -2.1, 0.0]}, "states": [{"charge": -2, "net_spin_μB": 0, "structure_in_HSE06": {"point_group_within_0.1_Å": "1", "in_words": "One Be lies between the sites, with 3 O at 1.53 to 1.57 Å. A site of Zr, which in the perfect crystal has 7 neighbours at a mean 2.15 Å, is empty, with 3 O at 2.06 to 2.09 Å and 4 O at 2.33 to 2.46 Å from its middle.", "nearest_atoms_Å": ["Be 0.49 -0.17 0.12", "O 0.73 -1.31 -0.86", "O 1.32 1.14 0.14", "O 0.35 -0.57 1.64", "O -1.24 1.75 -1.67", "O -2.23 -1.04 0.99", "O -1.73 1.84 1.15", "O -1.74 -0.99 -1.90"]}, "Bader_charges_and_volumes_in_HSE06": "Be +1.75 e and 1.7 Å³; the perfect host's O -1.36 e and 12.7 Å³; the perfect host's Zr +2.73 e and 9.8 Å³", "elastic_dipole_eV": {"HSE06": [10.0, -1.0, -0.3, 1.0, 0.1, -1.2], "DD-r²SCAN": [11.5, -2.0, 3.5, 0.9, -0.4, -1.1], "r²SCAN": [10.6, -2.1, 2.8, 0.9, -0.2, -1.0]}, "relaxation_volume_Å3": {"HSE06": 2.9, "DD-r²SCAN": 6.1, "r²SCAN": 5.6}, "relaxation_volume_with_the_Fermi_level_at_the_conduction_band_Å3": {"HSE06": 4.1, "DD-r²SCAN": 5.5, "r²SCAN": 5.3}, "slopes_of_the_formation_energy": {"meV_per_%_of_biaxial_strain": {"(0 0 1)": {"HSE06": -92, "DD-r²SCAN": -60, "r²SCAN": -57}}, "meV_per_%_of_strain_under_uniaxial_stress": {"[1 0 0]": {"HSE06": -103, "DD-r²SCAN": -125, "r²SCAN": -115}}}}], "agreement_of_the_methods": "Each of the defect's volumes and slopes has 3 methods. Of the 4 that aren't close to zero, they agree on every sign, and their range is a median 32% of the largest size.", "series_in_HSE06": {"hydrostatic_pressure": {"volume_change_%": [-1.5, 0.0, 1.5], "pressure_GPa": [2.91, 0.0, -3.05], "band_gap_eV": [5.294, 5.296, 5.311], "charge_-2": {"change_in_formation_energy_meV": [80, 0, -43], "mean_distance_from_Be_to_its_3_nearest_O_Å": [1.546, 1.548, 1.55]}}, "biaxial_strain_on_(0 0 1)": {"strain_%": [-2.0, -1.0, 0.0, 1.0, 2.0], "stress_GPa": [-8.19, -4.09, 0.0, 3.97, 7.74], "volume_change_per_unit_strain": 1.05, "band_gap_eV": [5.553, 5.396, 5.296, 5.226, 5.17], "rise_of_the_valence_top_beyond_its_mean_slope_meV": [-42, -12, 0, -10, -36], "charge_-2": {"change_in_formation_energy_meV": [206, 99, 0, -90, -179], "mean_distance_from_Be_to_its_3_nearest_O_Å": [1.546, 1.546, 1.548, 1.549, 1.551]}}, "uniaxial_stress_along_[1 0 0]": {"strain_%": [-1.0, 0.0, 1.0], "stress_GPa": [-2.3, 0.0, 2.43], "volume_change_per_unit_strain": 0.47, "band_gap_eV": [5.296, 5.296, 5.285], "charge_-2": {"change_in_formation_energy_meV": [104, 0, -103], "mean_distance_from_Be_to_its_3_nearest_O_Å": [1.55, 1.548, 1.546]}}}, "run_times": ["HSE06 relaxation and search for lower states of the perfect supercell, in the DFT code (144 atoms): 37 s on one H200.", "HSE06 relaxation and search for lower states, in the DFT code (144 atoms): 32 s on one H100.", "HSE06 relaxations and searches for lower states under strain of the perfect supercell, in the DFT code, 2 runs (144 atoms): 54 to 107 s each on one H100.", "HSE06 relaxations and searches for lower states under strain of the perfect supercell, in the DFT code (144 atoms): 51 s on one H200.", "HSE06 relaxations and searches for lower states under strain, in the DFT code (144 atoms): 211 s on one H100.", "DD-r²SCAN relaxation and search for lower states of the perfect supercell, in the DFT code (144 atoms): 49 s on one H200.", "DD-r²SCAN relaxation and search for lower states, in the DFT code (144 atoms): 45 s on one H100.", "r²SCAN relaxation and search for lower states of the perfect supercell, in the DFT code (144 atoms): 147 s on 8 vCPUs (AMD EPYC).", "r²SCAN relaxation and search for lower states, in the DFT code (144 atoms): 324 s on 8 vCPUs (Intel Xeon)."]}